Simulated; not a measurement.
{"formula": "Sr3AgSbO6", "space_group": "R-3c", "property": "band gap", "method": {"name": "HSE06, without phonons or spin–orbit coupling, but for the values that name the coupling", "program": "dft", "known_error": "In our tests on 80 compounds of Cu or Ag, HSE06 missed the measured gap by 0.35 eV on average, and was usually too narrow."}, "notes": ["The change that spin–orbit coupling makes to the gap is from HSE06 made self-consistent with it.", "Coordinates of k are in the reciprocal axes of the conventional cell."], "values": {"band_gap_eV": 3.5, "gap_type": "indirect", "valence_top_at": "zone-boundary point k = (0, 0.5, 1)", "conduction_bottom_at": "Γ", "least_direct_gap_eV": 3.79, "least_direct_gap_at": "Γ", "band_gap_with_spin_orbit_eV": 3.47, "least_direct_gap_with_spin_orbit_eV": 3.74}, "structure": {"cell": {"a": 9.722, "c": 11.971}, "sites": [["Ag", "6a", 0, 0, 0.25], ["Sr", "18e", 0.348, 0, 0.25], ["Sb", "6b", 0, 0, 0], ["O", "36f", 0.0246, 0.1811, 0.4048]], "relaxed_in": "r²SCAN", "starting_structure": "a guess, made by putting other elements into another crystal's structure, and relaxing or resizing it with learned potentials"}, "ground_state": {"method": "r²SCAN", "program": "dft", "energy_above_hull_meV_per_atom": 0, "band_gap_eV": 2.47, "band_gap_with_spin_orbit_eV": 2.43, "magnetic_order": "none"}, "run_times": {"this_property": ["HSE06 single point (22 atoms, 32 k-points): 18 s on 16 vCPUs (AMD EPYC).", "HSE06 single point with band energies (22 atoms, 3×3×3 k-mesh, bands at 1 k-point): 30 s on 16 vCPUs (AMD EPYC).", "HSE06+SOC single point with band energies (22 atoms, 3×3×3 k-mesh, bands at 1 k-point): 5.4 min on 16 vCPUs (AMD EPYC).", "Together these used 99 vCPU-minutes."]}}